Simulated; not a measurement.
{"reaction": "Sc(C2H5)Cl2 + Zn(C2H5)2 → Sc(C2H5)2Cl + Zn(C2H5)Cl", "what": "Exchange of ligands in the gas: Cl on Sc changes places with C2H5 on the Zn of Zn(C2H5)2.", "about": "One reaction of two uncharged molecules in the gas. The first is a precursor for atomic layer or chemical vapour deposition, a fragment of one or the product of its earlier exchanges, and the other a co-reactant, etchant, by-product or radical that it may meet. Such reactions run where doses overlap, and are only analogues of those on a surface. The reaction was listed by rule, so the same pair may react faster in another way, and its molecules may never have been made. Each is taken as a monomer, though some, such as BH3 and many of Al's, dimerise. Formulas show which atoms are joined, and no multiple bonds.", "method": {"program": "PySCF 2.15.1, in Gaussian basis sets with density fitting. Elements beyond Kr have scalar-relativistic core potentials, and lighter ones no relativity.", "search": "The learned potential OrbMol-v2 searched each molecule's shapes, conformers and spins. It sought the path from random guesses with the bonds half made, and by drawing the free molecules together, and followed each saddle down on both sides. Isomers of one complex are taken to interconvert freely.", "structures": "The lowest few forms of each molecule and the lowest path's saddles were relaxed in ωB97X-D3(BJ), in def2-TZVP with def2-SVP on C and H. So were that path's intermediates, and the reactants' complex and the deepest one where the potential binds them by over 34 kJ/mol, in one whole spin. That functional also gave the harmonic vibrations (by finite differences), the dipoles, the Mayer bond orders and the Hirshfeld charges, whose free atoms are spherical, spin-restricted Hartree–Fock ones.", "energies": "Single points on those structures in def2-TZVPD, with no counterpoise correction. ωB97M-V is the main method, and each molecule has the spin that is lowest in it. Open shells are unrestricted, and so is a singlet saddle, pair's complex or molecule with a partly filled d shell, where ωB97X-D3(BJ) finds that lower. Those states were tested for stability only in that functional, from which the others start. The d⁰ molecules of Cr, Ru and Os were tested too, unless a doubt says otherwise, but are taken as open shells only where all four functionals prefer that by 8 kJ/mol or more, since exact exchange favours it. Other singlet molecules are restricted and untested. r²SCAN has no exact exchange, and usually puts barriers too low. Spin–orbit coupling is left out, but for the levels of free O, OH and halogen atoms, which are from separate first-order PBE0 runs in our DFT code.", "CCSD(T)": "On restricted Hartree–Fock orbitals with a frozen core, in def2-TZVPP, plus MP2's change on going to def2-QZVPP. It isn't extrapolated to a complete basis. Transition metals' outer s and p shells, and the d shells of Ga to Br and In to I, are correlated in these valence bases with no counterpoise correction, which overbinds their saddles and complexes (by up to 26 kJ/mol, or 39%, in a few tests in MP2).", "thermal_terms": "Ideal gases at 1 bar, of rigid rotors with unscaled harmonic vibrations, each in one conformer. The entropy of modes under about 100 cm⁻¹ is damped by Grimme's formula. All the methods share these terms.", "rates": "Transition-state theory from the free reactants over each saddle, with Eckart's tunnelling. That is in series with their meeting, as hard spheres 5 Å across, and with the products' parting, by detailed balance with such a meeting (or for a single product, with its falling apart at kT/h). They're forward rates, in the limit of high pressure, with any complex in a steady state. An error of 10 kJ/mol changes one eightfold at 300 °C. The shared entropies' error can be tenfold too, and isn't in the spread."}, "known_errors": ["Against measurements on small molecules, ωB97M-V missed three of our five marks. Its reaction enthalpies are off by 7 kJ/mol on average (8%) in 27 cases with no transition metal, which passed, and by 20 (24%) in 14 with one, which missed. Its 16 rates of abstraction are off threefold on average, which passed. Its 12 other rates are off twentyfold, and their changes between like cases by 106%, which missed. The worst are its only two of transition metals: Ti(NMe2)4 with NH3 is ten million times too slow, for no known reason, and Fe(CO)4 with H2, which changes spin, 20,000 times too fast. Its 20 activation energies are off by 7 kJ/mol (42%), which missed. In that order CCSD(T), which lacks that Ti case, is off by 6%, 16%, elevenfold, eightfold and 21%. Four more cases have no calculated rate. Nearly all the rates are of silanes and germanes, and none is of Mo, W, Ru, Rh or Ir, nor of an exchange between centres, a silylation, an addition to an oxo or a transfer of O.", "In 47 random cases with a rate, most of them small, a separate search from other random starts gave one over ten times higher in 1 (2%), by 300,000 times, and over ten times lower in 2.", "DFT refines only the potential's lowest saddle for a stage, unless that fails. "], "molecules": {"Sc(C2H5)Cl2": {"spin": "singlet", "reacting_bonds": ["Sc–Cl 2.30 Å, order 1.01"], "charges_e": ["Sc +0.61"], "dipole_D": 3.09, "symmetry_number": 1}, "Zn(C2H5)2": {"spin": "singlet", "reacting_bonds": ["Zn–C 1.96 Å, order 0.97"], "charges_e": ["Zn +0.48"], "dipole_D": 0.13, "symmetry_number": 2}, "Sc(C2H5)2Cl": {"spin": "singlet", "reacting_bonds": ["Sc–C 2.14 Å, order 0.97"], "charges_e": ["Sc +0.55"], "dipole_D": 3.09, "symmetry_number": 2}, "Zn(C2H5)Cl": {"spin": "singlet", "reacting_bonds": ["Zn–Cl 2.11 Å, order 1.02"], "charges_e": ["Zn +0.50"], "dipole_D": 2.61, "symmetry_number": 1}}, "reaction_enthalpy_at_298_K_kJ_mol": {"ωB97M-V": 60.7, "PW6B95-D3(BJ)": 60.2, "PBE0-D3(BJ)": 60.8, "r²SCAN-D4": 61.0, "CCSD(T)": 64.1, "range": "3.9 kJ/mol, 6% of their mean size", "signs": "agree"}, "of_which_zero_point_kJ_mol": -3.4, "reaction_entropy_at_298_K_J_mol_K": -5.9, "ωB97M-V_reaction_free_energy_at_1_bar_kJ_mol": {"100 °C": 63.0, "200 °C": 63.6, "300 °C": 64.1, "400 °C": 64.7}, "paths": [{"whole_spin": "singlet", "tries": 100, "path": "The lowest found. A lower one may exist.", "stages": [{"no_barrier": "On the potential the free products can fall together into the reactants' complex with no barrier. ωB97X-D3(BJ) single points at 24 places on that approach, from +4 to -219 kJ/mol over those molecules in their lowest spins, show none over 4 kJ/mol, though one between two of them wouldn't show, and that functional and basis tend to bind more than ωB97M-V does."}], "lowest_complexes_found": [{"what": "the reactants' complex", "enthalpy_over_the_free_reactants_at_298_K_kJ_mol": {"ωB97M-V": -119.6, "PW6B95-D3(BJ)": -126.4, "PBE0-D3(BJ)": -122.6, "r²SCAN-D4": -125.1, "range": "6.8 kJ/mol, 6% of their mean size", "signs": "agree"}, "entropy_at_298_K_J_mol_K": -206.9, "parting": ["Sc–Cl 2.36 Å, order 0.94", "Zn–C 2.26 Å, order 0.40"], "forming": ["Sc–C 2.20 Å, order 0.69", "Zn–Cl 2.72 Å, order 0.17"], "other_bonds_between_the_two": ["Sc–Zn 2.61 Å, order 0.16", "Sc–C 2.62 Å, order 0.19", "Sc–H 2.25 Å, order 0.12", "C–Zn 2.21 Å, order 0.46"], "charge_on_the_first_reactants_atoms_e": -0.15}]}], "rates": {"no_saddle": "The methods enter only by the reaction's free energy, so their agreement says nothing of the rate's error.", "°C": [100, 200, 300, 400], "log10_rate_constant_cm3_per_molecule_and_s": {"ωB97M-V": [-18.4, -16.5, -15.3, -14.5], "PW6B95-D3(BJ)": [-18.3, -16.5, -15.3, -14.4], "PBE0-D3(BJ)": [-18.4, -16.5, -15.3, -14.5], "r²SCAN-D4": [-18.4, -16.6, -15.3, -14.5], "CCSD(T)": [-18.9, -16.9, -15.6, -14.7], "range": [0.6, 0.4, 0.3, 0.3]}, "ωB97M-V_log10_chance_per_collision": [-8.8, -7.0, -5.8, -5.0], "ωB97M-V_limited_at_300_°C_by": "the products' parting, so this is only a ceiling, and the need to line up can make the real rate far lower"}, "run_times": ["search over shapes, conformers and spins, with the learned potential OrbMol-v2, 4 runs (9 to 16 atoms): 19 to 62 s each on 4 vCPUs (AMD EPYC, Intel Xeon).", "ωB97X-D3(BJ) relaxations and vibrations, and single points in four functionals, in PySCF, 3 runs (10 to 16 atoms): 235 to 1,175 s each on 8 vCPUs (AMD EPYC).", "ωB97X-D3(BJ) relaxations and vibrations, and single points in four functionals, in PySCF (9 atoms): 205 s on 4 vCPUs (AMD EPYC).", "search for a reaction's path, with the learned potential OrbMol-v2 (25 atoms): 801 s on 16 vCPUs (AMD EPYC).", "ωB97X-D3(BJ) single points along a path, in PySCF (25 atoms): 898 s on 16 vCPUs (AMD EPYC).", "ωB97X-D3(BJ) relaxation of a complex, its vibrations, and single points in four functionals, in PySCF (25 atoms): 3,819 s on 16 vCPUs (AMD EPYC).", "CCSD(T) in a triple-zeta basis, and MP2 in that and a quadruple-zeta one, in PySCF, 2 runs (9 to 10 atoms): 350 to 569 s each on 8 vCPUs (AMD EPYC).", "CCSD(T) in a triple-zeta basis, and MP2 in that and a quadruple-zeta one, in PySCF, 2 runs (15 to 16 atoms): 1,568 to 4,197 s each on 16 vCPUs (AMD EPYC)."]}